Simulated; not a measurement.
{"formula": "CaB12C2", "space_group": "Imma", "property": "orbital make-up of the electronic states", "method": {"name": "r²SCAN, with Löwdin's projections of the states", "program": "our DFT code", "known_error": "In our tests on 61 crystals, our DFT code and VASP agreed within 0.05 eV on a centre and 1 point on a share nine times in ten, but another choice of orbitals often changes a share by 10 to 60% of itself, and typically moves a centre by 0.1 eV, or by 0.3 for an early metal's d and 0.7 for a metal's p."}, "notes": ["Our DFT code projects the states on free atoms' orbitals, made orthogonal by Löwdin's method, and our own script averages over energy, so counts and shares are approximate.", "A shell's centre is the mean energy of the middle 80% of its filled states, over all its element's atoms, and its marks are the means around their 10% and 90% points. Its count includes its share of the bonds, so a formally empty shell has one too.", "Energies are from the valence-band top, and states are counted down to −17 eV. A shell may have gaps between its marks, so its centre is a mean and needn't be a level. Weight in a distant band can pull a mark far out, and the centre too.", "The shares of the highest filled and the lowest empty state are means over any states that are degenerate with them. Those within 0.3 eV can differ, since a flatter band nearby can outweigh that state.", "The rest of the states lies in shells that aren't named, such as most elements' outer s, or in no orbital, as between the atoms. Most metals' empty p shells aren't projected on, so their neighbours' counts and shares take in part of that weight.", "The empty d shell of Ca is projected on for the shares, and not for the counts.", "The d shell of Ca is wide enough to take in part of the neighbours' states, so its weight in the filled states can be too high.", "The remaining notes are on the crystal's structure and ground state.", "The gap in r²SCAN is typically 20 to 30% too narrow, by our tests."], "values": {"filled_shells": {"B 2p": {"electrons_per_atom": 2.4, "centre_eV": null, "lower_mark_eV": null, "upper_mark_eV": -1.1}, "C 2p": {"electrons_per_atom": 3.2, "centre_eV": -3.56, "lower_mark_eV": -8.2, "upper_mark_eV": -1.1}}, "shares_within_0.3_eV_of_the_valence_band_top_percent": {"B 2p": 71, "C 2p": 23, "Ca 3d": 1, "the rest": 5}, "shares_within_0.3_eV_of_the_conduction_band_bottom_percent": {"B 2p": 53, "Ca 3d": 40, "C 2p": 1, "the rest": 6}, "shares_of_the_highest_filled_state_percent": {"B 2p": 72, "C 2p": 24, "Ca 3d": 2, "the rest": 3}, "shares_of_the_lowest_empty_state_percent": {"B 2p": 53, "Ca 3d": 40, "C 2p": 1, "the rest": 6}}, "structure": {"cell": {"a": 5.6, "b": 10.02, "c": 8.032}, "sites": [["Ca", "4e", 0, 0.25, 0.1419], ["B", "8h", 0, 0.0956, 0.6779], ["B", "8h", 0, 0.1666, 0.4744], ["B", "16j", 0.1625, 0.0582, 0.3405], ["B", "16j", 0.2392, 0.0849, 0.9474], ["C", "8h", 0, 0.1614, 0.8655]], "relaxed_in": "r²SCAN", "starting_structure": "a guess, made by putting other elements into another crystal's structure, and relaxing or resizing it with learned potentials"}, "ground_state": {"method": "r²SCAN", "program": "our DFT code", "energy_above_hull_meV_per_atom": 4, "magnetic_order": "none"}, "notes_on_the_results": {"notes": ["Part of B 2p lies far down, among the s bands, which pull its lower mark down to −11.6 eV, and can pull its centre too, which comes out at −4.88 eV, so neither is given as a value."]}, "run_times": {"this_property": ["Our DFT code, r²SCAN single point with density of states, 2 runs (30 atoms, 6×6×6 k-mesh, 12×12×12 k-mesh for the density of states): 40 to 47 s each on 16 vCPUs (AMD EPYC).", "Of these, the runs added for the analysis of the shells (methods run: r²SCAN) used 11 vCPU-minutes.", "Of these, the runs added for the analysis of the band edges (methods run: r²SCAN) used 13 vCPU-minutes.", "A calculation may also rest on runs that weren't added for it."]}}